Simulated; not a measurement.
{"material": "amorphous As₃₃Si₁₇Se₂₆.₅Te₂₃.₅", "family": "chalcogenide glasses", "design": {"Ge": 0, "As": 33, "Sb": 0, "Si": 17, "Ga": 0, "chalcogens": {"Se": 53, "Te": 47}}, "nominal_atomic_percent": {"As": 33, "Si": 17, "Se": 26.5, "Te": 23.5}, "method": "One small cell of this glass, which a learned potential quenched from the melt. r²SCAN-D3 in the DFT code relaxed the atoms without spin, in a cell whose volume the potential had set, and HSE06 was run on the result. A gap lies between a cell's highest filled and lowest empty levels at Γ. The gap without tail states leaves about four orbitals per hundred atoms out of each band. The formation energy is from the elements' crystals, with no correction. The quench is many orders of magnitude faster than any real melt's, and the glass has no hydrogen or pores, so a deposited film may be denser or lighter. This composition may crystallise or unmix when it is really melted. In tests r²SCAN-D3 lowered the potential's resting cells by 20 to 75 meV/atom, so the potential's structures are approximate.", "check_against_measurements": "None of these values has been checked against measurements.", "atoms_in_the_cell": {"As": 26, "Se": 21, "Si": 13, "Te": 18}, "shows_crystalline_order": false, "formation_energy_ev_per_atom": -0.082, "r2scan_gap_ev": 1.026, "r2scan_gap_without_tail_states_ev": 1.572, "hse06_gap_ev": 1.347, "hse06_gap_without_tail_states_ev": 2.02, "relaxation": {"converged": true, "steps": 13, "energy_change_ev": -1.776, "largest_force_left_ev_per_angstrom": 0.057}, "structure_from_the_learned_potential": {"cubic_cell_side_angstrom": 13.577, "positions_angstrom": {"As": [[8.213, 2.75, 5.956], [13.018, 3.23, 0.495], [7.29, 5.661, 8.457], [12.504, 6.985, 9.87], [12.305, 5.586, 1.016], [7.097, 2.188, 13.52], [10.767, 2.796, 13.143], [10.664, 5.255, 12.74], [8.436, 5.67, 0.192], [4.967, 12.363, 7.99], [12.139, 10.627, 10.3], [11.756, 6.733, 7.505], [6.307, 4.399, 2.956], [2.655, 11.668, 8.66], [10.692, 8.617, 10.477], [11.601, 0.401, 3.446], [8.871, 7.25, 2.064], [8.288, 3.654, 1.615], [7.441, 3.53, 11.484], [1.092, 8.526, 6.268], [10.727, 8.833, 12.96], [11.643, 2.158, 10.883], [2.093, 1.563, 12.121], [7.191, 8.273, 11.531], [6.166, 11.779, 10.167], [8.376, 8.768, 9.382]], "Se": [[8.327, 11.166, 9.233], [8.295, 12.213, 5.883], [6.593, 10.557, 3.317], [1.952, 11.814, 6.353], [12.199, 10.749, 12.722], [1.116, 1.702, 4.894], [12.97, 8.884, 2.73], [3.307, 12.452, 3.419], [2.755, 7.748, 2.796], [0.724, 13.233, 11.509], [1.701, 4.934, 7.986], [4.749, 3.228, 6.766], [5.108, 10.264, 6.818], [8.191, 8.399, 5.958], [3.202, 1.614, 9.966], [0.225, 5.505, 4.54], [6.565, 0.858, 3.383], [13.453, 0.856, 8.126], [12.173, 12.403, 5.196], [4.533, 6.842, 5.882], [3.315, 2.025, 1.92]], "Si": [[3.912, 5.263, 7.433], [6.82, 3.411, 7.774], [0.394, 6.288, 6.685], [1.605, 0.087, 9.427], [4.692, 0.212, 2.2], [7.747, 4.851, 4.818], [1.873, 0.619, 3.027], [7.784, 12.486, 3.675], [1.161, 8.492, 1.324], [6.814, 6.533, 6.252], [0.406, 13.469, 6.116], [0.838, 7.679, 4.043], [7.002, 10.348, 5.563]], "Te": [[7.043, 1.689, 9.61], [0.305, 3.525, 11.533], [5.404, 12.781, 13.571], [5.152, 3.732, 12.794], [4.585, 10.144, 0.464], [8.357, 10.002, 13.156], [10.413, 4.031, 9.469], [0.598, 9.014, 9.868], [13.474, 13.407, 1.661], [9.947, 5.676, 3.877], [6.279, 6.976, 2.455], [4.964, 5.945, 9.603], [12.107, 9.126, 6.518], [5.016, 9.484, 10.659], [9.778, 12.532, 2.129], [0.548, 6.809, 13.147], [10.626, 3.21, 6.831], [1.901, 10.499, 13.575]]}}, "structure_relaxed_by_dft": {"cubic_cell_side_angstrom": 13.577, "positions_angstrom": {"As": [[8.234, 2.766, 5.954], [13.233, 3.191, 0.394], [7.162, 5.572, 8.524], [12.343, 7.237, 9.886], [12.449, 5.474, 0.991], [7.269, 2.119, 0.057], [10.818, 2.798, 13.186], [10.721, 5.247, 12.808], [8.545, 5.673, 0.317], [4.941, 12.365, 7.794], [12.69, 11.274, 10.456], [11.755, 6.726, 7.504], [6.371, 4.461, 2.991], [2.582, 11.694, 8.443], [10.735, 9.097, 10.122], [11.593, 0.663, 3.415], [9.008, 7.268, 2.162], [8.371, 3.662, 1.72], [7.504, 3.461, 11.587], [1.169, 8.492, 6.333], [10.615, 8.963, 12.595], [11.442, 2.069, 10.904], [2.356, 1.943, 12.145], [7.13, 8.129, 11.345], [5.986, 11.595, 9.989], [8.405, 8.676, 9.309]], "Se": [[8.247, 11.098, 9.227], [8.231, 12.186, 6.011], [6.701, 10.704, 3.254], [1.41, 11.724, 6.358], [12.059, 10.915, 12.794], [1.179, 1.714, 4.98], [13.043, 8.906, 2.777], [3.301, 12.34, 3.489], [2.805, 7.81, 2.771], [0.769, 12.938, 11.425], [1.595, 4.797, 7.926], [4.76, 3.052, 6.726], [4.87, 10.321, 6.522], [8.03, 8.391, 5.883], [3.264, 1.585, 9.938], [0.298, 5.522, 4.464], [6.441, 0.936, 3.625], [13.413, 0.928, 8.294], [11.822, 12.849, 5.385], [4.422, 6.715, 5.942], [3.289, 1.983, 2.095]], "Si": [[3.838, 5.048, 7.435], [6.82, 3.315, 7.782], [0.372, 6.269, 6.628], [1.639, 0.074, 9.447], [4.685, 0.157, 2.341], [7.779, 4.878, 4.872], [1.868, 0.515, 3.15], [7.803, 12.642, 3.782], [1.199, 8.533, 1.317], [6.713, 6.49, 6.289], [0.207, 0.067, 6.233], [0.919, 7.709, 4.09], [6.903, 10.37, 5.532]], "Te": [[7.259, 1.671, 9.666], [0.342, 3.391, 11.429], [5.415, 12.791, 0.099], [5.148, 3.401, 12.78], [4.663, 10.188, 0.391], [8.11, 9.888, 13.009], [10.728, 4.136, 9.415], [0.631, 9.118, 9.924], [13.477, 13.166, 1.881], [10.009, 5.73, 4.076], [6.421, 7.054, 2.525], [4.814, 5.595, 9.661], [12.168, 9.058, 6.374], [5.086, 9.155, 10.041], [9.783, 12.718, 2.207], [0.52, 6.881, 13.13], [10.662, 2.977, 6.925], [1.939, 10.439, 13.449]]}}, "run_times": ["a learned potential's quench at 0.5 K/ps in LAMMPS, 4 melts to a run, 4 runs (400 atoms): 5,284 to 5,389 s each on 4 vCPUs (AMD EPYC).", "a learned potential's quench of 6 small cells in LAMMPS (80 atoms): 158 s on 4 vCPUs (Intel Xeon).", "r²SCAN-D3 relaxation, 6 runs (78 to 80 atoms): 157 to 412 s each on 16 vCPUs (AMD EPYC, Intel Xeon).", "r²SCAN-D3 single point, 6 runs (78 to 80 atoms): 11 to 41 s each on 16 vCPUs (AMD EPYC, Intel Xeon).", "HSE06 single point, 6 runs (78 to 80 atoms): 27 to 43 s each on 16 vCPUs (AMD EPYC, Intel Xeon)."]}